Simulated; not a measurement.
{"subject": "Diffusion of O along the (11-21)[1-100] symmetric tilt boundary of Ru (hcp)", "series": ["Solutes and the host's own atoms diffusing along the (11-21)[1-100] symmetric tilt boundary of Ru (hcp), in which the moving element changes", "Diffusion of O along grain boundaries of Ru (hcp), in which the boundary changes", "Diffusion of O along the (11-21)[1-100] symmetric tilt boundary of metals, in which the host changes"], "method": "Plane-wave PAW r²SCAN, at a cutoff of 540 eV, with no spin–orbit coupling, zero-point energy, tunnelling or entropy. The periodic cell has 160 sites and one defect, 9.4 Å from its images. Its size is fixed, as are the atoms at its second boundary, 12.9 Å away. The perfect crystal's cell has 96 sites, and meshes that are about as dense. A learned potential proposed the defect's forms and the hops between them, some of several atoms at once, within about 4.5 Å of the boundary. An optimiser of ours then relaxed on r²SCAN's forces the forms that might be lowest, and the forms and saddles of the lowest routes, aiming at 0.03 eV/Å, on 5 k-points and with a Gaussian smearing of 0.25 eV. Those runs had no spin. Each relaxed hop was traced from end to end, in steps that move no atom by more than about 1 Å, so a short one may have no points but its ends and its top. No frequencies were calculated. Each energy is a single point on 29 k-points, with a search for lower electronic states, extrapolated from a smearing of 0.15 eV. There the program solves a few k-points and interpolates to the rest, and the search's trials take a coarser mesh. The other methods are such single points on r²SCAN's deciding structures, on 29 k-points, scaled to their own volume of Ru: PBEsol (510 eV, lengths × 0.9954) and RPBE (510 eV, lengths × 1.0116). Lengths, charges and moments are r²SCAN's. A route is a chain of hops that carries O on without end, at least partly along the named direction, and its migration barrier is its highest point over that defect's lowest form. Each activation energy counts from the lowest state in its own cell, so where the boundary binds the mover it can have a higher one than the crystal and still carry more. An activation energy adds the cost of forming that defect from the lowest state of O in the same cell, with the host's atoms taken from or given to the perfect crystal. O was made to travel only as an interstitial.", "known_errors": "In random cases without a gap, a second search, twice as hard and on another potential, changed the easiest direction's value by 0.03 eV on average (2% of the mean value), and by over 0.1 eV in 4 of 32, and the other direction's by 0.02 eV on average (1% of the mean value), and by over 0.1 eV in 3 of 32. In tests, mostly of metals' grain boundaries, a new search in a cell of about twice the area changed the easiest direction's value by 0.15 eV on average (8% of the mean value), and by over 0.1 eV in 7 of 12, and the other direction's by 0.13 eV on average (6% of the mean value), and by over 0.1 eV in 3 of 11. One ordered boundary or interface at 0 K isn't a real one, which is more disordered and has many routes.", "lab_check": "This sort missed its lab check, of activation energies in metals. Differences between guests in one metal were off by 0.41 eV, or 148% of their measured size. Differences between metals' self-diffusion were off by 0.50 eV, or 54% of their measured size. Most guests' measurements are of the triple product, which includes segregation, and were compared with the route's top over the guest in the perfect crystal. The median of three of our higher-energy boundaries stood for a polycrystal. Each was taken in its easiest direction, though a real polycrystal needs the harder ones too.", "clean_boundary": {"method": "r²SCAN", "crystal": "hcp", "disorientation_deg": 35.21, "energy_J_m2": 0.995, "excess_volume_A": 0.05, "work_of_separation_J_m2": 6.13, "roomiest_hole_radius_A": 1.89, "roomiest_hole_radius_in_the_bulk_A": 1.89, "repeat_in_coincidence_cells": 1, "found_by": "A search of 2,897 trials on interatomic potentials, ranked by the learned PET-MAD, varied the grains' slide, the boundary's number of atoms and its repeat, at the crystal's composition. r²SCAN relaxed the lowest candidates, and this is the lowest of those that ended soundly, or the simplest that ties with it."}, "in_the_perfect_crystal": [{"defect": "O on a site", "searched": {"PET-MAD": {"starts": 5, "forms": 1}, "r²SCAN": {"forms": 1}}, "forms": [{"form": "A", "O": {"neighbours_A": {"Ru": [1.97, 1.97, 1.97]}, "next_atom_beyond_those_A": 2.92, "Voronoi_volume_A3": 13.0, "from_the_nearest_Ru_site_A": 1.0, "Bader_charge_e": -0.89}, "over_the_lowest_form_eV": {"r²SCAN": 0.0}}], "lowest_form_over_the_lowest_state_of_O_here_eV": {"r²SCAN": 0.29, "PBEsol": 0.32, "RPBE": 0.17}}, {"defect": "O as an interstitial", "searched": {"PET-MAD": {"starts": 23, "forms": 2, "paths": 17}, "r²SCAN": {"forms": 2, "paths": 1, "further_tops_looked_at": 1}}, "forms": [{"form": "A", "O": {"neighbours_A": {"Ru": [1.87, 1.9, 1.91, 1.91]}, "next_atom_beyond_those_A": 2.8, "Voronoi_volume_A3": 9.8, "Bader_charge_e": -0.98}, "over_the_lowest_form_eV": {"r²SCAN": 0.0}}, {"form": "B", "O": {"neighbours_A": {"Ru": [1.97, 1.97, 1.97, 2.15, 2.15, 2.15]}, "next_atom_beyond_those_A": 3.27, "Voronoi_volume_A3": 8.8, "Bader_charge_e": -1.05}, "over_the_lowest_form_eV": {"r²SCAN": 0.46}}], "lowest_form_over_the_lowest_state_of_O_here_eV": {"r²SCAN": 0.0, "PBEsol": 0.0, "RPBE": 0.0}, "main_hops": [{"hop": 1, "between_forms": ["B", "B"], "atoms_that_move_A": [["O", 2.13]], "O_at_the_top": {"neighbours_A": {"Ru": [1.84, 1.84, 1.84]}, "next_atom_beyond_those_A": 2.68, "Voronoi_volume_A3": 9.6, "Bader_charge_e": -0.95}, "top_over_its_two_ends_eV": {"r²SCAN": [0.67, 0.67]}, "top_over_the_lowest_form_eV": {"r²SCAN": 1.13}}], "lowest_route_in_any_direction": {"hops_in_a_repeat": 2, "repeat_A": 4.26, "highest_hop": 1, "migration_barrier_eV": {"r²SCAN": 1.13, "PBEsol": 1.04, "RPBE": 0.99}}}], "at_the_boundary": [{"defect": "O on a site", "searched": {"PET-MAD": {"starts": 23, "forms": 9}, "r²SCAN": {"forms": 1}}, "forms": [{"form": "A", "O": {"height_A": 0.89, "neighbours_A": {"Ru": [1.98, 1.99, 2.02]}, "next_atom_beyond_those_A": 2.46, "Voronoi_volume_A3": 12.7, "from_the_nearest_Ru_site_A": 0.91, "Bader_charge_e": -0.92}, "over_the_lowest_form_eV": {"r²SCAN": 0.0}}], "lowest_form_over_the_lowest_state_of_O_here_eV": {"r²SCAN": 0.07, "PBEsol": 0.1, "RPBE": 0.0}}, {"defect": "O as an interstitial", "searched": {"PET-MAD": {"starts": 76, "forms": 24, "paths": 592}, "r²SCAN": {"forms": 13, "paths": 11, "further_tops_looked_at": 20}}, "forms": [{"form": "A", "O": {"height_A": 0.67, "neighbours_A": {"Ru": [1.92, 1.92, 1.93, 1.97]}, "next_atom_beyond_those_A": 2.6, "Voronoi_volume_A3": 9.7, "Bader_charge_e": -0.99}, "over_the_lowest_form_eV": {"r²SCAN": 0.0}}, {"form": "B", "O": {"height_A": 1.62, "neighbours_A": {"Ru": [1.92, 1.93, 1.94, 1.96]}, "next_atom_beyond_those_A": 2.84, "Voronoi_volume_A3": 10.2, "Bader_charge_e": -0.99}, "over_the_lowest_form_eV": {"r²SCAN": 0.02}}, {"form": "C", "O": {"height_A": 1.34, "neighbours_A": {"Ru": [1.91, 1.93, 1.93, 1.97]}, "next_atom_beyond_those_A": 2.71, "Voronoi_volume_A3": 10.0, "Bader_charge_e": -0.99}, "over_the_lowest_form_eV": {"r²SCAN": 0.05}}, {"form": "D", "O": {"height_A": 0.06, "neighbours_A": {"Ru": [1.89, 1.91, 1.93, 1.96]}, "next_atom_beyond_those_A": 2.85, "Voronoi_volume_A3": 9.9, "Bader_charge_e": -0.99}, "over_the_lowest_form_eV": {"r²SCAN": 0.05}}, {"form": "E", "O": {"height_A": 0.03, "neighbours_A": {"Ru": [1.93, 1.94, 1.94, 2.0]}, "next_atom_beyond_those_A": 2.41, "Voronoi_volume_A3": 9.5, "Bader_charge_e": -1.0}, "over_the_lowest_form_eV": {"r²SCAN": 0.08}}, {"form": "F", "O": {"height_A": 0.55, "neighbours_A": {"Ru": [1.87, 1.9, 1.93, 1.94]}, "next_atom_beyond_those_A": 2.82, "Voronoi_volume_A3": 9.9, "Bader_charge_e": -0.99}, "over_the_lowest_form_eV": {"r²SCAN": 0.36}}], "lowest_form_over_the_lowest_state_of_O_here_eV": {"r²SCAN": 0.0, "PBEsol": 0.0, "RPBE": 0.01}, "main_hops": [{"hop": 1, "between_forms": ["A", "D"], "atoms_that_move_A": [["O", 1.71]], "O_at_the_top": {"height_A": 0.08, "neighbours_A": {"Ru": [1.87, 1.93, 1.95]}, "next_atom_beyond_those_A": 2.24, "Voronoi_volume_A3": 9.6, "Bader_charge_e": -1.02}, "top_over_its_two_ends_eV": {"r²SCAN": [0.6, 0.55]}, "top_over_the_lowest_form_eV": {"r²SCAN": 0.6}}, {"hop": 2, "between_forms": ["F", "A"], "atoms_that_move_A": [["O", 1.11]], "O_at_the_top": {"height_A": 0.56, "neighbours_A": {"Ru": [1.89, 1.9, 1.91, 2.21, 2.25]}, "next_atom_beyond_those_A": 2.9, "Voronoi_volume_A3": 9.7, "Bader_charge_e": -1.0}, "top_over_its_two_ends_eV": {"r²SCAN": [0.28, 0.64]}, "top_over_the_lowest_form_eV": {"r²SCAN": 0.64}}, {"hop": 3, "between_forms": ["E", "D"], "atoms_that_move_A": [["O", 1.33]], "O_at_the_top": {"height_A": 0.04, "neighbours_A": {"Ru": [1.87, 1.89, 1.89]}, "next_atom_beyond_those_A": 2.29, "Voronoi_volume_A3": 10.0, "Bader_charge_e": -0.98}, "top_over_its_two_ends_eV": {"r²SCAN": [0.66, 0.69]}, "top_over_the_lowest_form_eV": {"r²SCAN": 0.74}}, {"hop": 4, "between_forms": ["F", "E"], "atoms_that_move_A": [["O", 1.64]], "O_at_the_top": {"height_A": 0.66, "neighbours_A": {"Ru": [1.85, 1.9, 1.94]}, "next_atom_beyond_those_A": 2.3, "Voronoi_volume_A3": 9.7, "Bader_charge_e": -1.0}, "top_over_its_two_ends_eV": {"r²SCAN": [0.61, 0.89]}, "top_over_the_lowest_form_eV": {"r²SCAN": 0.97}}], "lowest_route_along_[1-100]": {"hops_in_a_repeat": 4, "repeat_A": {"[1-100]": 2.34, "[11-2-6]": 4.47}, "highest_hop": 4, "migration_barrier_eV": {"r²SCAN": 0.97, "PBEsol": 0.95, "RPBE": 0.87}}, "lowest_route_along_[11-2-6]": {"hops_in_a_repeat": 4, "repeat_A": {"[1-100]": 2.34, "[11-2-6]": 4.47}, "highest_hop": 4, "migration_barrier_eV": {"r²SCAN": 0.97, "PBEsol": 0.95, "RPBE": 0.87}}}], "result": {"in the perfect crystal": {"carried_in_r²SCAN_by": "O as an interstitial", "activation_energy_eV": {"r²SCAN": 1.13, "PBEsol": 1.04, "RPBE": 0.99}}, "along [1-100]": {"carried_in_r²SCAN_by": "O as an interstitial", "activation_energy_eV": {"r²SCAN": 0.97, "PBEsol": 0.95, "RPBE": 0.88}}, "along [11-2-6]": {"carried_in_r²SCAN_by": "O as an interstitial", "activation_energy_eV": {"r²SCAN": 0.97, "PBEsol": 0.95, "RPBE": 0.88}}, "segregation_energy_eV_negative_if_bound": {"r²SCAN": -0.6, "PBEsol": -0.63, "RPBE": -0.57}, "easiest_top_over_the_lowest_state_in_the_perfect_crystal_eV": {"r²SCAN": 0.37, "PBEsol": 0.32, "RPBE": 0.32}, "easiest_direction_less_the_perfect_crystal_eV": {"r²SCAN": -0.16, "PBEsol": -0.08, "RPBE": -0.1}, "agreement": "The methods agree on the sign. In r²SCAN, PBEsol and RPBE the activation energy is lower along the boundary. They span 0.08 eV, or 50% of the largest.", "with_the_segregation_energy_counted": {"about": "That difference plus the segregation energy is the change in the activation energy of the flux of O, while it's dilute and in equilibrium with the perfect crystal. A strongly bound one soon fills its sites, and then gains less.", "easiest_direction_less_the_perfect_crystal_eV": {"r²SCAN": -0.77, "PBEsol": -0.72, "RPBE": -0.67}, "agreement": "The methods agree on the sign. In r²SCAN, PBEsol and RPBE that flux has a lower activation energy along the boundary. They span 0.10 eV, or 13% of the largest."}, "log10_rates": {"about": "The common logarithm of (kT/h) exp(−E/kT), per second, with that activation energy as E. The prefactor is assumed, and entropies and correlation are left out, so it may be off by a few powers of ten.", "at_100_C": {"easiest direction": {"r²SCAN": -0.2, "PBEsol": 0.1, "RPBE": 1.0, "spread": 1.2}, "perfect crystal": {"r²SCAN": -2.4, "PBEsol": -1.2, "RPBE": -0.5, "spread": 1.9}}, "at_400_C": {"easiest direction": {"r²SCAN": 5.9, "PBEsol": 6.0, "RPBE": 6.6, "spread": 0.7}, "perfect crystal": {"r²SCAN": 4.7, "PBEsol": 5.4, "RPBE": 5.7, "spread": 1.0}}}}, "structures": {"of": "O as an interstitial, at the boundary, relaxed in r²SCAN", "cell_A": [[9.3673, 0.0, 0.0], [-4.6836, 8.9433, 0.0], [0.0, 0.0, 25.8807]], "boundary_at_z_A": 12.94, "symbols": "Ru Ru Ru Ru Ru Ru Ru Ru Ru Ru Ru Ru Ru Ru Ru Ru Ru Ru Ru Ru Ru Ru Ru Ru Ru Ru Ru Ru Ru Ru Ru Ru Ru Ru Ru Ru Ru Ru Ru Ru Ru Ru Ru Ru Ru Ru Ru Ru Ru Ru Ru Ru Ru Ru Ru Ru Ru Ru Ru Ru Ru Ru Ru Ru Ru Ru Ru Ru Ru Ru Ru Ru Ru Ru Ru Ru Ru Ru Ru Ru Ru Ru Ru Ru Ru Ru Ru Ru Ru Ru Ru Ru Ru Ru Ru Ru Ru Ru Ru Ru Ru Ru Ru Ru Ru Ru Ru Ru Ru Ru Ru Ru Ru Ru Ru Ru Ru Ru Ru Ru Ru Ru Ru Ru Ru Ru Ru Ru Ru Ru Ru Ru Ru Ru Ru Ru Ru Ru Ru Ru Ru Ru Ru Ru Ru Ru Ru Ru Ru Ru Ru Ru Ru Ru Ru Ru Ru Ru Ru Ru O", "lowest_form_A": [[2.34, 2.52, 0.0], [1.03, 0.38, 0.72], [0.16, 2.82, 1.34], [3.35, 0.81, 1.94], [1.33, 0.81, 23.94], [-0.16, 2.82, 24.54], [3.65, 0.38, 25.16], [0.0, 6.99, 0.0], [-1.31, 4.85, 0.72], [-2.18, 7.29, 1.34], [1.01, 5.28, 1.94], [-1.01, 5.28, 23.94], [-2.5, 7.29, 24.54], [1.31, 4.85, 25.16], [7.02, 2.52, 0.0], [5.72, 0.38, 0.72], [4.84, 2.82, 1.34], [8.03, 0.81, 1.94], [6.02, 0.81, 23.94], [4.53, 2.82, 24.54], [8.33, 0.38, 25.16], [4.68, 6.99, 0.0], [3.38, 4.85, 0.72], [2.5, 7.29, 1.34], [5.69, 5.28, 1.94], [3.68, 5.28, 23.94], [2.18, 7.29, 24.54], [5.99, 4.85, 25.16], [2.5, 3.23, 2.6], [0.97, 1.2, 3.24], [0.18, 3.66, 3.88], [3.3, 1.63, 4.53], [2.52, 4.07, 5.18], [0.96, 2.04, 5.82], [2.52, 0.01, 6.46], [3.31, 2.45, 7.1], [0.18, 0.42, 7.74], [0.96, 2.86, 8.38], [2.53, 0.85, 9.05], [-1.36, 3.26, 9.68], [0.15, 1.24, 10.33], [0.92, 3.72, 10.95], [2.49, 1.94, 11.55], [-1.32, 4.08, 12.23], [-0.05, 1.95, 12.98], [1.31, 4.08, 13.64], [2.18, 1.68, 14.34], [-0.99, 3.65, 14.91], [-0.16, 1.23, 15.56], [1.37, 3.26, 16.2], [2.15, 0.82, 16.85], [-0.96, 2.84, 17.5], [-0.18, 0.4, 18.15], [1.38, 2.43, 18.79], [2.16, -0.01, 19.43], [-0.97, 2.03, 20.06], [2.16, 4.06, 20.7], [1.38, 1.62, 21.35], [-0.19, 3.65, 22.0], [3.71, 1.2, 22.64], [2.19, 3.22, 23.28], [0.15, 7.7, 2.6], [-1.37, 5.67, 3.24], [-2.16, 8.13, 3.88], [0.96, 6.1, 4.53], [0.18, 8.54, 5.18], [-1.38, 6.51, 5.81], [0.18, 4.48, 6.45], [0.96, 6.92, 7.09], [-2.16, 4.88, 7.73], [-1.39, 7.33, 8.38], [0.17, 5.29, 9.02], [-3.71, 7.75, 9.64], [-2.2, 5.69, 10.3], [-1.28, 7.98, 10.91], [0.17, 6.08, 11.61], [-3.85, 8.42, 12.23], [-2.38, 6.39, 12.98], [-0.94, 8.53, 13.8], [-0.14, 6.1, 14.29], [-3.34, 8.13, 14.91], [-2.5, 5.7, 15.55], [-0.97, 7.73, 16.23], [-0.19, 5.28, 16.85], [-3.3, 7.31, 17.49], [-2.52, 4.87, 18.14], [-0.96, 6.9, 18.8], [-0.18, 4.46, 19.42], [-3.31, 6.5, 20.06], [-0.18, 8.53, 20.71], [-0.96, 6.09, 21.35], [-2.53, 8.12, 22.0], [1.37, 5.67, 22.64], [-0.16, 7.7, 23.28], [7.18, 3.23, 2.6], [5.66, 1.2, 3.24], [4.87, 3.66, 3.88], [7.99, 1.63, 4.53], [7.2, 4.07, 5.18], [5.65, 2.04, 5.82], [7.2, 0.01, 6.46], [7.99, 2.44, 7.1], [4.86, 0.41, 7.74], [5.64, 2.85, 8.39], [7.2, 0.83, 9.04], [3.33, 3.31, 9.64], [4.83, 1.25, 10.31], [5.69, 3.64, 10.98], [7.2, 1.65, 11.59], [3.48, 4.17, 12.3], [4.66, 1.97, 12.98], [5.96, 4.07, 13.65], [6.87, 1.64, 14.29], [3.67, 3.67, 14.91], [4.53, 1.25, 15.59], [6.06, 3.26, 16.2], [6.84, 0.81, 16.85], [3.72, 2.84, 17.51], [4.5, 0.4, 18.15], [6.06, 2.43, 18.78], [6.85, -0.01, 19.42], [3.72, 2.03, 20.06], [6.84, 4.06, 20.7], [6.06, 1.62, 21.35], [4.5, 3.65, 22.0], [8.4, 1.2, 22.64], [6.87, 3.22, 23.28], [4.84, 7.7, 2.6], [3.31, 5.67, 3.24], [2.53, 8.13, 3.88], [5.65, 6.1, 4.53], [4.87, 8.54, 5.18], [3.31, 6.51, 5.82], [4.86, 4.47, 6.45], [5.65, 6.92, 7.09], [2.52, 4.89, 7.73], [3.31, 7.32, 8.39], [4.88, 5.29, 9.03], [0.96, 7.74, 9.68], [2.48, 5.71, 10.32], [3.3, 8.12, 10.95], [4.82, 6.12, 11.53], [1.06, 8.59, 12.22], [2.3, 6.44, 12.97], [3.61, 8.56, 13.7], [4.54, 6.11, 14.26], [1.34, 8.12, 14.92], [2.18, 5.71, 15.56], [3.73, 7.73, 16.21], [4.5, 5.28, 16.84], [1.38, 7.31, 17.5], [2.16, 4.87, 18.14], [3.72, 6.9, 18.79], [4.51, 4.47, 19.42], [1.37, 6.5, 20.06], [4.5, 8.53, 20.7], [3.72, 6.09, 21.35], [2.16, 8.12, 22.0], [6.05, 5.67, 22.64], [4.53, 7.7, 23.28], [2.64, 0.17, 12.27]], "top_of_the_easiest_route_A": [[2.34, 2.52, 0.0], [1.03, 0.38, 0.72], [0.16, 2.82, 1.34], [3.35, 0.81, 1.94], [1.33, 0.81, 23.94], [-0.16, 2.82, 24.54], [3.65, 0.38, 25.16], [0.0, 6.99, 0.0], [-1.31, 4.85, 0.72], [-2.18, 7.29, 1.34], [1.01, 5.28, 1.94], [-1.01, 5.28, 23.94], [-2.5, 7.29, 24.54], [1.31, 4.85, 25.16], [7.02, 2.52, 0.0], [5.72, 0.38, 0.72], [4.84, 2.82, 1.34], [8.03, 0.81, 1.94], [6.02, 0.81, 23.94], [4.53, 2.82, 24.54], [8.33, 0.38, 25.16], [4.68, 6.99, 0.0], [3.38, 4.85, 0.72], [2.5, 7.29, 1.34], [5.69, 5.28, 1.94], [3.68, 5.28, 23.94], [2.18, 7.29, 24.54], [5.99, 4.85, 25.16], [2.5, 3.21, 2.6], [0.98, 1.18, 3.24], [0.19, 3.63, 3.87], [3.32, 1.59, 4.53], [2.54, 4.02, 5.17], [0.98, 1.99, 5.81], [2.53, -0.05, 6.45], [3.33, 2.38, 7.09], [0.2, 0.34, 7.72], [0.99, 2.78, 8.37], [2.54, 0.75, 9.02], [-1.37, 3.18, 9.65], [0.16, 1.18, 10.27], [1.04, 3.57, 10.96], [2.5, 1.54, 11.62], [-1.27, 3.92, 12.17], [0.1, 1.88, 12.88], [1.25, 4.13, 13.62], [2.19, 1.73, 14.33], [-1.03, 3.75, 14.87], [-0.21, 1.37, 15.58], [1.35, 3.35, 16.21], [2.16, 0.93, 16.92], [-0.99, 2.92, 17.5], [-0.21, 0.48, 18.16], [1.36, 2.5, 18.81], [2.15, 0.06, 19.45], [-0.99, 2.08, 20.06], [2.15, 4.11, 20.71], [1.37, 1.66, 21.36], [-0.2, 3.68, 22.0], [3.71, 1.22, 22.64], [2.18, 3.24, 23.28], [0.16, 7.69, 2.6], [-1.36, 5.65, 3.24], [-2.15, 8.1, 3.87], [0.98, 6.06, 4.52], [0.19, 8.5, 5.17], [-1.36, 6.46, 5.81], [0.19, 4.42, 6.45], [0.98, 6.85, 7.09], [-2.14, 4.81, 7.71], [-1.36, 7.25, 8.36], [0.21, 5.2, 9.02], [-3.71, 7.66, 9.66], [-2.14, 5.61, 10.26], [-1.3, 8.05, 10.92], [0.21, 5.99, 11.57], [-3.73, 8.48, 12.05], [-2.03, 6.22, 12.69], [-1.09, 8.58, 13.64], [-0.13, 6.2, 14.33], [-3.48, 8.32, 15.22], [-2.52, 5.75, 15.6], [-1.0, 7.82, 16.23], [-0.21, 5.36, 16.84], [-3.31, 7.39, 17.56], [-2.55, 4.94, 18.14], [-0.99, 6.96, 18.8], [-0.2, 4.53, 19.43], [-3.32, 6.54, 20.08], [-0.2, 8.57, 20.7], [-0.98, 6.13, 21.36], [-2.54, 8.15, 22.01], [1.36, 5.69, 22.64], [-0.16, 7.71, 23.28], [7.18, 3.21, 2.6], [5.66, 1.18, 3.24], [4.88, 3.63, 3.87], [8.0, 1.59, 4.52], [7.22, 4.02, 5.17], [5.66, 1.99, 5.82], [7.22, -0.05, 6.45], [8.01, 2.38, 7.08], [4.88, 0.34, 7.73], [5.67, 2.78, 8.37], [7.22, 0.74, 9.02], [3.34, 3.17, 9.68], [4.87, 1.15, 10.32], [5.71, 3.56, 10.98], [7.2, 1.52, 11.62], [3.37, 4.0, 12.22], [4.72, 1.91, 12.92], [5.93, 4.17, 13.62], [6.84, 1.74, 14.31], [3.67, 3.75, 14.9], [4.52, 1.31, 15.55], [6.02, 3.34, 16.2], [6.8, 0.9, 16.85], [3.72, 2.94, 17.5], [4.48, 0.47, 18.15], [6.04, 2.5, 18.79], [6.83, 0.04, 19.43], [3.7, 2.08, 20.06], [6.83, 4.1, 20.71], [6.05, 1.66, 21.35], [4.49, 3.68, 22.0], [8.39, 1.22, 22.64], [6.86, 3.24, 23.28], [4.84, 7.69, 2.6], [3.32, 5.65, 3.24], [2.53, 8.1, 3.88], [5.66, 6.06, 4.52], [4.88, 8.49, 5.17], [3.32, 6.46, 5.81], [4.88, 4.42, 6.45], [5.67, 6.85, 7.08], [2.55, 4.81, 7.73], [3.32, 7.25, 8.37], [4.89, 5.21, 9.02], [0.99, 7.65, 9.67], [2.56, 5.62, 10.3], [3.36, 8.04, 10.95], [4.86, 5.97, 11.6], [1.01, 8.47, 12.22], [2.41, 6.39, 12.9], [3.56, 8.63, 13.63], [4.48, 6.22, 14.37], [1.32, 8.21, 14.91], [2.19, 5.78, 15.55], [3.63, 7.84, 16.24], [4.48, 5.36, 16.85], [1.34, 7.38, 17.5], [2.14, 4.93, 18.15], [3.69, 6.96, 18.8], [4.49, 4.52, 19.44], [1.36, 6.55, 20.07], [4.49, 8.58, 20.71], [3.71, 6.13, 21.36], [2.14, 8.15, 22.0], [6.05, 5.69, 22.65], [4.52, 7.71, 23.28], [-3.11, 7.49, 13.6]]}, "run_times": ["search for forms and paths on the learned potential PET-MAD, 21 runs (96 to 161 atoms): 2 to 2,515 s each on 8 vCPUs (AMD EPYC, Intel Xeon).", "search for forms and paths on the learned potential PET-MAD (161 atoms): 3,743 s on 16 vCPUs (AMD EPYC).", "r²SCAN relaxations of forms, paths and saddles in the DFT code, 31 runs (160 to 161 atoms): 266 to 4,313 s each on 16 vCPUs (AMD EPYC).", "r²SCAN single point, with a search for lower electronic states, in the DFT code, 10 runs (97 to 161 atoms): 35 to 77 s each on one H200.", "PBEsol stresses of the perfect crystal, for its lattice, in the DFT code (2 atoms): 13 s on 16 vCPUs (AMD EPYC).", "PBEsol single point, with a search for lower electronic states, in the DFT code, 4 runs (160 to 161 atoms): 31 to 35 s each on one H200.", "RPBE stresses of the perfect crystal, for its lattice, in the DFT code (2 atoms): 13 s on 16 vCPUs (AMD EPYC).", "RPBE single point, with a search for lower electronic states, in the DFT code, 4 runs (160 to 161 atoms): 33 to 42 s each on one H200.", "r²SCAN single point, with a search for lower electronic states, in the DFT code, 4 runs (97 to 161 atoms): 39 to 77 s each on one H100.", "r²SCAN single point, with a search for lower electronic states, in the DFT code, 3 runs (96 to 160 atoms): 357 to 1,195 s each on 16 vCPUs (AMD EPYC).", "PBEsol single point, with a search for lower electronic states, in the DFT code (160 atoms): 621 s on 16 vCPUs (AMD EPYC).", "RPBE single point, with a search for lower electronic states, in the DFT code (160 atoms): 662 s on 16 vCPUs (AMD EPYC).", "r²SCAN relaxations of forms, paths and saddles in the DFT code, 4 runs (96 to 97 atoms): 68 to 627 s each on 8 vCPUs (AMD EPYC).", "PBEsol single point, with a search for lower electronic states, in the DFT code, 4 runs (96 to 97 atoms): 311 to 386 s each on 8 vCPUs (AMD EPYC).", "RPBE single point, with a search for lower electronic states, in the DFT code, 4 runs (96 to 97 atoms): 366 to 413 s each on 8 vCPUs (AMD EPYC)."]}